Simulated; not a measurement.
{"formula": "Nb2MoSn", "space_group": "P4_2/mmc", "property": "Bader charges", "method": {"name": "r²SCAN, with Bader's analysis of the density", "program": "our DFT code", "known_error": "In our tests on over 100 crystals, our DFT code's and VASP's mean charges of an element differed by 0.01 e in the median, and by about 0.3 e at most, in perchlorates, where our DFT code's match a calculation with all the electrons."}, "notes": ["A Bader charge is not an oxidation state: in a salt it's usually smaller, and in an alloy it also counts how the atoms share the space.", "Our own script averages the atoms' charges, and gives any maximum of the density on a bond between two like atoms of a non-metal or metalloid to those atoms.", "Electrons between the atoms, as in an electride, count as an atom's unless the density has a maximum there.", "The values leave out spin–orbit coupling."], "values": {"mean_charges_e": {"Nb": 0.46, "Mo": -0.17, "Sn": -0.74}, "mean_basin_volumes_Å3": {"Nb": 16.3, "Mo": 18.2, "Sn": 20.5}}, "structure": {"cell": {"a": 5.218, "c": 5.24}, "sites": [["Nb", "4j", 0.2504, 0, 0], ["Mo", "2f", 0.5, 0.5, 0.25], ["Sn", "2c", 0, 0.5, 0]], "relaxed_in": "r²SCAN", "starting_structure": "a guess, made by putting other elements into another crystal's structure, and relaxing or resizing it with learned potentials"}, "ground_state": {"method": "r²SCAN", "program": "our DFT code", "energy_above_hull_meV_per_atom": 0, "magnetic_order": "none"}, "run_times": {"this_property": ["Our DFT code, r²SCAN single point with Bader charges (8 atoms, 588 k-points): 17 s on 4 vCPUs (AMD EPYC)."]}}